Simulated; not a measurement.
{"film": "amorphous In–Ga–Zn oxide (In:Ga:Zn = 5:1:3)", "defect": "an oxygen vacancy", "series": "Oxygen vacancies in amorphous In–Ga–Zn oxide (In:Ga:Zn = 5:1:3), from site to site", "method": "Plane-wave PAW DFT in our DFT code, at the one k-point (¼, ¼, ¼) and at the film's own fixed lattice. r²SCAN found the structures, with the middle of a smooth cutoff at 330 eV in the searches and then at 540 eV. HSE06, DD-PBE0 and HISS are single points at those structures, at 510 eV. DD-PBE0 has 1/ε∞ = 0.255 of exact exchange, by the film's calculated ε∞, and HISS is a double range-separated hybrid. An even number of electrons was relaxed without spin, and then tested for a lower magnetic state in r²SCAN, but in the hybrids only at saddles with a narrow gap. \"HSE06, relaxed\" is no single point, but has each structure converged again in HSE06. At each charge DFT relaxed starting structures about the site, and for a full shell that stayed there a learned potential proposed more. The lowest form at the site was taken, which needn't be the lowest in the cell. Where hops were searched, it then settled, step by step, into any lower minimum that it reaches with its electrons kept, either over less than 0.2 eV or, if that minimum is no hop away, by a way no higher than its lowest hop. Values are for the settled form unless they say otherwise. A vacancy lies at that O site of the perfect film which is left over when all O are matched to those by the least movement, so it can move while trapped electrons stay on some of the same metals. An ionised one often settles at another site, and its main level then includes that move. Annealing, which wasn't done, would let an ionised one find lower sites and the glass close up further about it, and so raise its levels. A hop moves an O or H by over 1.5 Å to another site, or changes what an H is bonded to. It keeps any trapped electrons at every minimum and saddle on its way, and in r²SCAN has a barrier back of at least 0.15 eV. Its barrier is r²SCAN's highest saddle over the start, with no zero-point energy or correction for images. Where it has several, those within 0.1 eV of that one were tested too, and some lower ones, as where its prefactor is large. Its rate adds the waiting time over any of them that lengthens the wait by a quarter or more in some method. An untested one may still be the slowest. A rate is along that one way, and counts no time in any minimum but the start. A hop's end may fall further. A single hop may be undone, so these aren't the activation energies of diffusion. Climbing-image nudged elastic bands (NEBs) ran towards the likeliest neighbouring minima. A saddle was sought at each hump, and any that converged was relaxed down both sides, until saddles, or NEBs with no hump, joined the two ends, or a few rounds had run. The lowest hops found are given, with each sort of end in turn. Rates are from harmonic transition-state theory with quantum modes and no thermal expansion, times Skodje and Truhlar's tunnelling factor for a parabolic barrier. A prefactor is one saddle's rate divided by exp(−barrier/kT), so it includes the zero-point energy, which the barrier leaves out. Every method's rate has r²SCAN's prefactor, in which any other mode within 15 cm⁻¹ of zero counts as 15. The modes are the whole cell's, at the lower cutoff. Structures and charges are r²SCAN's. In, Ga and Zn count as bonded to O within 2.65, 2.35 and 2.5 Å, and to H within 2.45, 2.2 and 2.25. A bond to O is broken or made if it passes that by 0.15 Å on both sides. Coordinates are in Å from the O, the vacant site, the H or the middle of two H.", "film's_making": "The film is modelled by 6 cubic, periodic and stoichiometric cells of 168 atoms, with no surface and no hydrogen of their own. A learned potential cooled each from a melt, at 10 K/ps from 1,900 to 700 K, at no pressure. 2 more of this film's cells were dropped for beginning to crystallise. r²SCAN relaxed the cells to zero pressure, though a cube keeps a shear stress of about 1 GPa, and aged them: it put a vacancy (neutral, and +2) or a proton at each O, or a hydride beside each metal atom, relaxed, undid that and relaxed again, and kept any form that was over 0.04 eV lower with no O–O or metal–metal bond. A wider search can still find lower ones. A sputtered or ALD film isn't made so, and its structure may differ.", "known_errors": "At 34 sites r²SCAN's search was repeated with twice the effort and another seed. Of their 50 lowest barriers, 37 stayed within 0.05 eV. The rest moved by a median of 24%, and three several-fold, mostly as the defect began in another form. At the full cutoff and with opposite finite differences, 12 hops' r²SCAN prefactors moved by 0.08 of a decade (root mean square; 20%), but the harmonic approximation itself wasn't tested. Converged again in cells eight times as large, in r²SCAN at the lower cutoff, 61 barriers moved by 0.10 eV (root mean square; 12% of their mean), and most where the defect rearranges the film widely. Nine more had saddles whose filled level lay over r²SCAN's conduction edge or within 0.3 eV of it, and at least four of those ionised. Even with their electrons kept at the defect, the nine fell by 25% on average (17% in HSE06 at those structures), and two by over 75%. At the same structures, 31 r²SCAN barriers differed in VASP by 0.05 eV (root mean square; 6%). Against the RPA at the same structures, 36 barriers of defects with H were on average 12% lower in r²SCAN, and 7 to 8% in HSE06 and DD-PBE0, while HISS's scattered by 12%. For 24 of bare vacancies, the root mean square difference was 5% in HSE06 and DD-PBE0, 10% in r²SCAN and 14% in HISS. ", "lab_check": "We found no measured barrier or rate that is known to be this defect's, so these values are unchecked. Models of films' anneals and transistors' drift that were built on like calculations have missed their tests against measurements.", "cell": {"atoms": "In40 Ga8 Zn24 O96", "side_Å": 12.89, "film's_density_g/cm³": 6.31}, "site": "cell 6, site 78 (In3Zn), an O that was chosen at random, apart from its cell's others", "charges": [{"charge": "+2", "start": {"vacant_O_site_in_the_perfect_film,_which_isn't_the_chosen_one": {"its_metals_(and_how_many_O_each_has)": "Zn at 2.04 Å (4 O), Zn at 2.09 Å (4 O), In at 2.09 Å (6 O), In at 2.14 Å (6 O)", "Bader_charge_e": -1.3, "electron's_potential_energy_over_the_mean_at_O_eV": 0.4}}, "search": "18 relaxations at neighbouring places, 55 NEBs and 59 saddles, after pooling with another search in this cell", "hops": [{"hop": "the vacancy moves", "saddles_on_the_way": 1, "film's_change": {"furthest_move": "O by 1.79 Å", "move_over_0.5_Å": "2 O and 1 Zn", "bonds_broken": "1 In–O and 1 Zn–O", "bonds_made": "2 In–O and 1 Zn–O"}, "saddle": {"its_unstable_mode_moves_most": "O", "moving_O's_metals": "In at 2.02 Å (5 O), In at 2.17 Å (6 O), Zn at 2.40 Å (5 O)", "atoms_within_3.5_Å_of_the_moving_O_xyz": "O 0.00 0.00 0.00; In 0.89 -1.68 0.70; In -2.05 0.51 0.53; Zn 2.14 0.26 -1.06; O -1.49 2.39 -0.66; O -1.31 1.16 2.44; O 1.99 2.20 -0.67; O 2.36 -1.64 -1.18; O -2.51 -1.80 0.78; O -2.86 -0.08 -1.44; Zn 0.31 3.16 -0.40; O 0.04 0.21 -3.23; O -0.11 -1.94 2.59; In 0.65 1.77 2.69; In -1.69 1.37 -2.58; In -2.33 -2.25 -1.32"}, "end": {"metals_about_the_emptied_site": "In3"}, "end_over_the_start_eV": {"r²SCAN": 0.28, "HSE06": 0.41, "DD-PBE0": 0.41, "HISS": 0.58, "HSE06, relaxed": 0.32}, "barrier_eV": {"r²SCAN": 0.46, "HSE06": 0.56, "DD-PBE0": 0.57, "HISS": 0.74}, "barrier's_range_across_methods": {"eV": 0.28, "percent_of_their_mean": 47}, "notes": ["At the saddle, a run in relaxed HSE06 failed.", "It has no rates, as the start or the saddle has another imaginary mode, or the saddle none."]}, {"hop": "the vacancy moves", "saddles_on_the_way": 4, "at_the_highest": "a rearrangement on the way", "film's_change": {"furthest_move": "O by 1.83 Å", "move_over_0.5_Å": "5 O and 2 Zn", "bonds_broken": "3 In–O and 2 Zn–O", "bonds_made": "5 In–O and 2 Zn–O"}, "saddle": {"its_unstable_mode_moves_most": "Zn", "moving_O's_metals": "Zn at 1.92 Å (4 O), Zn at 1.95 Å (4 O), In at 2.15 Å (6 O)", "atoms_within_3.5_Å_of_the_moving_O_xyz": "O 0.00 0.00 0.00; Zn 0.95 -1.14 -1.22; Zn -0.98 1.55 -0.68; In -0.52 0.32 2.06; Zn 2.38 0.78 0.81; O 2.59 -0.91 -0.10; O -0.88 2.33 1.16; O 1.59 -0.08 2.40; In -0.55 -3.03 0.25; O -2.01 -2.19 -0.88; O -2.82 0.93 -1.02; O -2.56 -0.33 1.96; O 1.44 -0.36 -2.91; Zn 2.38 -1.73 1.69; O -0.33 2.75 -2.11", "imaginary_wavenumber_cm⁻¹": 92}, "end": {"metals_about_the_emptied_site": "InGaZn2"}, "end_over_the_start_eV": {"r²SCAN": 0.43, "HSE06": 0.51, "DD-PBE0": 0.51, "HISS": 0.58}, "barrier_eV": {"r²SCAN": 0.69, "HSE06": 0.78, "DD-PBE0": 0.78, "HISS": 0.9, "HSE06, relaxed": 0.77}, "barrier's_range_across_methods": {"eV": 0.22, "percent_of_their_mean": 28}, "zero-point_change_eV": -0.04, "other_saddles_that_slow_it": [{"over_r²SCAN's_highest_eV": {"r²SCAN": -0.02, "HSE06": -0.01, "DD-PBE0": -0.01, "HISS": 0.01}, "imaginary_wavenumber_cm⁻¹": 147, "zero-point_change_eV": -0.04, "prefactor_THz": {"100 °C": 32.0, "250 °C": 28.0, "400 °C": 27.0}}], "rates": {"100 °C": {"prefactor_THz": 50.0, "log10_of_the_rate_per_second": {"r²SCAN": 4.2, "HSE06": 2.8, "DD-PBE0": 2.8, "HISS": 1.0, "HSE06, relaxed": 3.0}, "range_in_decades": 3.1}, "250 °C": {"prefactor_THz": 44.0, "log10_of_the_rate_per_second": {"r²SCAN": 6.7, "HSE06": 5.8, "DD-PBE0": 5.7, "HISS": 4.5, "HSE06, relaxed": 5.9}, "range_in_decades": 2.2}, "400 °C": {"prefactor_THz": 41.0, "log10_of_the_rate_per_second": {"r²SCAN": 8.2, "HSE06": 7.4, "DD-PBE0": 7.4, "HISS": 6.4, "HSE06, relaxed": 7.5}, "range_in_decades": 1.7}}, "notes": ["At the end, relaxing in HSE06 led to another structure, with a move of 1.4 Å, so that has no value.", "Its rates count the other saddle given too, while the barrier and the prefactor beside them are those of r²SCAN's highest alone. A height over it is from single points at both saddles, as the search left them, with spin tested only at a narrow gap. Relaxed HSE06 takes HSE06's."]}, {"hop": "the vacancy moves", "saddles_on_the_way": 6, "film's_change": {"furthest_move": "O by 1.85 Å", "move_over_0.5_Å": "6 O, 1 In and 2 Zn", "bonds_broken": "6 In–O, 1 Ga–O and 3 Zn–O", "bonds_made": "5 In–O, 1 Ga–O and 4 Zn–O"}, "saddle": {"its_unstable_mode_moves_most": "O", "moving_O's_metals": "In at 2.06 Å (6 O), In at 2.20 Å (6 O), In at 2.33 Å (5 O)", "atoms_within_3.5_Å_of_the_moving_O_xyz": "O 0.00 0.00 0.00; In 1.12 1.17 1.27; In -1.84 -0.15 -1.20; In 0.91 -1.97 -0.87; Zn -0.80 -1.08 2.16; Zn 0.70 1.92 -1.63; O -0.39 -1.38 -2.33; O 0.15 -2.64 1.06; O 0.97 -0.59 2.76; O -1.10 1.69 -2.24; O -0.92 2.36 1.92; O 1.09 3.01 -0.09; O -2.30 -2.47 -0.74; O -3.47 0.41 0.04", "imaginary_wavenumber_cm⁻¹": 125}, "end": {"metals_about_the_emptied_site": "In3Ga"}, "end_over_the_start_eV": {"r²SCAN": 0.27, "HSE06": 0.16, "DD-PBE0": 0.16, "HISS": 0.1, "HSE06, relaxed": 0.14}, "barrier_eV": {"r²SCAN": 0.86, "HSE06": 0.86, "DD-PBE0": 0.86, "HISS": 0.91, "HSE06, relaxed": 0.85}, "barrier's_range_across_methods": {"eV": 0.06, "percent_of_their_mean": 7}, "zero-point_change_eV": -0.02, "other_saddles_that_slow_it": [{"over_r²SCAN's_highest_eV": {"r²SCAN": 0.0, "HSE06": -0.06, "DD-PBE0": -0.06, "HISS": -0.1}, "imaginary_wavenumber_cm⁻¹": 97, "zero-point_change_eV": 0.0, "prefactor_THz": {"100 °C": 13.0, "250 °C": 14.0, "400 °C": 14.0}}, {"over_r²SCAN's_highest_eV": {"r²SCAN": -0.04, "HSE06": 0.08, "DD-PBE0": 0.09, "HISS": 0.17}, "imaginary_wavenumber_cm⁻¹": 55, "zero-point_change_eV": -0.06, "prefactor_THz": {"100 °C": 190.0, "250 °C": 160.0, "400 °C": 150.0}}, {"over_r²SCAN's_highest_eV": {"r²SCAN": -0.04, "HSE06": 0.07, "DD-PBE0": 0.08, "HISS": 0.17}, "imaginary_wavenumber_cm⁻¹": 85, "zero-point_change_eV": -0.07, "prefactor_THz": {"100 °C": 250.0, "250 °C": 210.0, "400 °C": 190.0}}, {"over_r²SCAN's_highest_eV": {"r²SCAN": -0.08, "HSE06": 0.04, "DD-PBE0": 0.05, "HISS": 0.16}, "imaginary_wavenumber_cm⁻¹": 84, "zero-point_change_eV": -0.07, "prefactor_THz": {"100 °C": 240.0, "250 °C": 200.0, "400 °C": 180.0}}], "rates": {"100 °C": {"prefactor_THz": 69.0, "log10_of_the_rate_per_second": {"r²SCAN": 1.4, "HSE06": 1.2, "DD-PBE0": 1.1, "HISS": -0.7, "HSE06, relaxed": 1.4}, "range_in_decades": 2.1}, "250 °C": {"prefactor_THz": 70.0, "log10_of_the_rate_per_second": {"r²SCAN": 4.8, "HSE06": 4.7, "DD-PBE0": 4.6, "HISS": 3.4, "HSE06, relaxed": 4.8}, "range_in_decades": 1.4}, "400 °C": {"prefactor_THz": 71.0, "log10_of_the_rate_per_second": {"r²SCAN": 6.6, "HSE06": 6.6, "DD-PBE0": 6.5, "HISS": 5.7, "HSE06, relaxed": 6.7}, "range_in_decades": 1.0}}, "notes": ["Its rates count the other saddles given too, while the barrier and the prefactor beside them are those of r²SCAN's highest alone. A height over it is from single points at both saddles, as the search left them, with spin tested only at a narrow gap. Relaxed HSE06 takes HSE06's."]}, {"hop": "the vacancy moves", "saddles_on_the_way": 4, "at_the_highest": "a rearrangement on the way", "film's_change": {"furthest_move": "O by 2.74 Å", "move_over_0.5_Å": "12 O, 1 Ga, 4 Zn and 2 In", "bonds_broken": "7 In–O, 2 Ga–O and 3 Zn–O", "bonds_made": "6 In–O, 1 Ga–O and 5 Zn–O"}, "saddle": {"its_unstable_mode_moves_most": "O", "moving_O's_metals": "Zn at 1.87 Å (4 O), Zn at 2.05 Å (5 O), In at 2.20 Å (6 O)", "atoms_within_3.5_Å_of_the_moving_O_xyz": "O 0.00 0.00 0.00; Zn -0.40 1.59 -0.89; Zn 1.60 -0.99 -0.82; In -1.72 -0.27 1.35; Ga 1.34 -0.53 2.05; O -0.10 0.24 2.69; O 1.69 -1.97 0.98; O -1.19 -2.57 0.44; O 0.80 -1.76 -2.36; O -0.48 3.10 0.42; O 2.84 0.64 -1.42; O -3.36 -0.39 -0.05; In -0.92 -2.77 -1.73; In -2.73 0.14 -2.03; O -2.26 2.14 -1.45", "imaginary_wavenumber_cm⁻¹": 96}, "end": {"metals_about_the_emptied_site": "Ga2Zn2"}, "end_over_the_start_eV": {"r²SCAN": 0.76, "HSE06": 0.89, "DD-PBE0": 0.89, "HISS": 1.08, "HSE06, relaxed": 0.87}, "barrier_eV": {"r²SCAN": 1.47, "HSE06": 1.6, "DD-PBE0": 1.61, "HISS": 1.79, "HSE06, relaxed": 1.59}, "barrier's_range_across_methods": {"eV": 0.33, "percent_of_their_mean": 20}, "zero-point_change_eV": -0.07, "rates": {"100 °C": {"prefactor_THz": 130.0, "log10_of_the_rate_per_second": {"r²SCAN": -5.7, "HSE06": -7.5, "DD-PBE0": -7.6, "HISS": -10.1, "HSE06, relaxed": -7.3}, "range_in_decades": 4.4}, "250 °C": {"prefactor_THz": 110.0, "log10_of_the_rate_per_second": {"r²SCAN": -0.1, "HSE06": -1.4, "DD-PBE0": -1.4, "HISS": -3.2, "HSE06, relaxed": -1.3}, "range_in_decades": 3.1}, "400 °C": {"prefactor_THz": 100.0, "log10_of_the_rate_per_second": {"r²SCAN": 3.0, "HSE06": 2.0, "DD-PBE0": 2.0, "HISS": 0.6, "HSE06, relaxed": 2.1}, "range_in_decades": 2.4}}}]}, {"charge": "0", "start": {"vacant_O_site_in_the_perfect_film": {"its_metals_(and_how_many_O_each_has)": "Zn at 1.90 Å (4 O), In at 2.14 Å (6 O), In at 2.18 Å (6 O), In at 2.36 Å (5 O)", "Bader_charge_e": -1.28, "electron's_potential_energy_over_the_mean_at_O_eV": 0.09}, "trapped_electrons": {"of_the_highest_filled_level": "Zn with 3 O has 19% (and gains 0.47 e), In with 5 O has 13% (and gains 0.42 e)", "closest_of_those_metals": "Zn–In at 2.75 Å, against 3.19 in the perfect film"}}, "search": "13 relaxations at neighbouring places, 17 NEBs and 16 saddles", "ionising": "It can give electrons to the conduction band. In r²SCAN the lowest such way found has its top 0.18 eV over the start. That is only an upper bound, and has no rate, since the band lies well over its true edge at this k-point. That way is lower than any hop that was found at this charge, so in r²SCAN it would probably ionise first.", "hops": [{"hop": "the vacancy moves", "saddles_on_the_way": 2, "film's_change": {"furthest_move": "O by 3.34 Å", "move_over_0.5_Å": "2 O and 1 In", "bonds_broken": "2 In–O and 1 Ga–O", "bonds_made": "2 In–O and 2 Zn–O"}, "saddle": {"its_unstable_mode_moves_most": "O", "moving_O's_metals": "Zn at 1.93 Å (4 O), Ga at 1.94 Å (4 O), In at 2.00 Å (5 O)", "atoms_within_3.5_Å_of_the_moving_O_xyz": "O 0.00 0.00 0.00; Zn 0.44 1.06 -1.55; Ga 1.78 -0.51 0.58; In -1.87 -0.69 0.07; O 2.25 0.26 -1.14; In 0.50 0.48 2.83; O -0.27 2.80 -0.93; O 1.97 -2.26 -0.21; O -2.73 1.26 0.61; O -1.06 -2.82 -0.87; Zn 1.97 -1.52 -2.07", "imaginary_wavenumber_cm⁻¹": 106}, "end": {"trapped_electrons": {"in_a_bond_whose_level_is_mixed_with_r²SCAN's_highest_valence_state,_or_lies_under_it": "In with 4 O (and gains 0.46 e), Ga with 3 O (and gains 0.73 e)", "closest_of_those_metals": "In–Ga at 2.67 Å, against 3.33 in the perfect film"}, "metals_about_the_emptied_site": "In2Ga"}, "end_over_the_start_eV": {"r²SCAN": 0.23, "HSE06": 0.17, "DD-PBE0": 0.14, "HISS": -0.04, "HSE06, relaxed": 0.18}, "barrier_eV": {"r²SCAN": 1.1, "HSE06": 1.16, "DD-PBE0": 1.18, "HISS": 1.29, "HSE06, relaxed": 1.21}, "barrier's_range_across_methods": {"eV": 0.19, "percent_of_their_mean": 16}, "zero-point_change_eV": -0.03, "rates": {"100 °C": {"prefactor_THz": 9.1, "log10_of_the_rate_per_second": {"DD-PBE0": -3.0, "HISS": -4.4}, "range_in_decades": 1.4}, "250 °C": {"prefactor_THz": 8.5, "log10_of_the_rate_per_second": {"DD-PBE0": 1.5, "HISS": 0.5}, "range_in_decades": 1.0}, "400 °C": {"prefactor_THz": 8.2, "log10_of_the_rate_per_second": {"DD-PBE0": 4.1, "HISS": 3.3}, "range_in_decades": 0.8}}, "notes": ["At the saddle, in r²SCAN, HSE06 and relaxed HSE06, the highest filled level lies over the conduction edge or within 0.3 eV of it, so in a larger cell the band may take its electrons."]}], "notes": ["At the start, in r²SCAN, the highest filled level lies over the conduction edge or within 0.3 eV of it, so in a larger cell the band may take its electrons."]}], "note_on_the_runs": "A run of rough relaxations has up to four, with the time of all and the steps of the longest.", "run_times": ["rough r²SCAN relaxations of a search, in our DFT code, 10 runs (167 atoms): 50 to 512 s each on 8 vCPUs (AMD EPYC, Intel Xeon).", "rough r²SCAN bands, with their saddles and descents, in our DFT code, 72 runs (167 atoms): 98 to 1,743 s each on 8 vCPUs (AMD EPYC, AMD EPYC 9755, Intel Xeon).", "a rough r²SCAN saddle and its descents, in our DFT code, 5 runs (167 atoms): 422 to 723 s each on 4 vCPUs (AMD EPYC, AMD EPYC 9755, Intel Xeon).", "r²SCAN saddle search and single point, in our DFT code, 6 runs (167 atoms): 282 to 644 s each on 8 vCPUs (AMD EPYC, AMD EPYC 9755, Intel Xeon).", "single points in HSE06, DD-PBE0, HISS, with the search for lower states, in our DFT code, 4 runs (167 atoms): 38 to 66 s each on one H100.", "r²SCAN relaxation and single point, in our DFT code, 5 runs (167 atoms): 224 to 345 s each on 8 vCPUs (AMD EPYC, AMD EPYC 9755).", "HSE06 relaxation and single point, in our DFT code, 2 runs (167 atoms): 23 to 24 s each on one H100.", "the whole cell's rough r²SCAN force constants, by finite differences, in our DFT code, 8 runs (167 atoms): 184 to 253 s each on one H100.", "HSE06 saddle search and single point, in our DFT code (167 atoms): 28 s on one H100.", "single points in HSE06, DD-PBE0, HISS, with the search for lower states, in our DFT code, 6 runs (167 atoms): 39 to 108 s each on one H200.", "HSE06 saddle search and single point, in our DFT code, 3 runs (167 atoms): 29 to 37 s each on one H200.", "HSE06 relaxation and single point, in our DFT code, 3 runs (167 atoms): 22 to 29 s each on one H200.", "the whole cell's rough r²SCAN force constants, by finite differences, in our DFT code, 4 runs (167 atoms): 165 to 218 s each on one H200.", "single points in r²SCAN, HSE06, DD-PBE0, HISS, with the search for lower states, in our DFT code, 7 runs (167 atoms): 40 to 67 s each on one H100."]}